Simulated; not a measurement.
{"property": "nucleation of a metal on a surface: a small cluster, flat against heaped", "metal": "Re", "atoms": 6, "substrate": "bare cubic TaN(100), distorted", "series": ["Re clusters on bare cubic TaN(100), distorted, by the number of atoms", "Clusters of 6 atoms on bare cubic TaN(100), distorted, by the metal", "Clusters of 6 Re atoms, by the substrate"], "slab": "The slab was cut from the bulk crystal, with 3 atomic layers. The lowest is held at the bulk's places. Its cell has 96 atoms. Real cubic TaN has vacancies. This perfect, thin slab distorts, which in r²SCAN+rVV10 lifts one top N in four and lowers the energy by about 0.17 eV for each top Ta. That pattern is this cell's, not a measured one, and another functional or an adsorbate can change it. ", "method": "Plane-wave PAW DFT, with a dipole correction, a 3×3 k-mesh and 0.15 eV of Gaussian smearing, from which the energies are extrapolated to none. PBEsol (cutoff 510 eV) chose the structures. r²SCAN+rVV10 (510 eV) and RPBE (510 eV) relaxed those again wherever they give a value, with no wider search. All are on r²SCAN+rVV10's lattice. In the DFT code each final energy had a search for lower electronic states with collinear spins, which doesn't try every magnetic order. There is no spin–orbit, zero-point or thermal term, and no vibrations were calculated. The free atom is in each method's lowest state, which needn't be the real atom's.", "search": "The learned potentials PET-MAD-S v1.6.0 and PET-OMat-S v1.0.0 (with D3) and a third one relaxed 570 random, grown and altered starts, and any that split or came within 4.3 Å of its periodic image was dropped. PBEsol at 450 eV on a 2×2 k-mesh shifted off Γ began to relax 28 of their low structures, and went on with 9, of which 4 had the full settings. A potential also chose some of the relaxations' steps, but every structure here ends on DFT's own forces (at most 0.06 eV/Å, or 0.08 in the other relaxed methods).", "definitions": "A cluster is heaped if an atom sits on top of others, or stands over 1.2 Å above one and clearly further from the slab, so an upright one counts. Any other is called flat, and can be tilted, puckered or even three-dimensional. Either may be a saddle. One under which a bond of the slab has parted counts apart, as reacted. Reactions, alloying and defects weren't searched for. But for their difference, the energies are of the lower of flat and heaped, and a positive binding is a gain.", "known_errors": "This method missed our own marks against measurements. In r²SCAN+rVV10, dimers' binding on metals had a median error of 47% (0.09 eV; always guessing the measured median gives 34%), too strong in 6 of 14, with the right sign in 10 of 11 changes over 0.1 eV. Lone atoms' binding, nearly all on metals, had a median error of 26% (0.53 eV; always guessing the measured median gives 15%), too strong in 21 of 26, with the right sign in 48 of 62 changes over 0.1 eV. Whether the flat cluster of six is the lower gave the observed wetting in 50 of 59 pairs, and wrongly said 'wets' in 9 and 'does not wet' in 0, while guessing that metals alone are wetted gets 50. No nitride, silica or passivated face was among these. A search of twice the effort from another seed, on 25 random pairs of this sort, ended over 0.1 eV lower for 8 of 129 structures and as much higher for 1 (by at most 1.2 eV, or 11% of that one's binding against free atoms). It found 6 forms that the first hadn't, and missed 3. With a denser mesh (and a metal one layer thicker) or a wider sheet, the binding per atom of 12 clusters of four against free atoms moved by at most 0.09 eV (2%). Heaped less flat moved by at most 0.11 eV (10% of its mean size), but for one case whose new search missed the lowest heap, by 2.0 eV.", "doubts": ["Some of these results are doubtful; see the notes after them."], "note": "Its flat form's atoms differ in height by 1.0 Å, so that form isn't a level layer.", "energies_eV": {"heaped less flat, for the whole cluster (positive if flat is lower)": {"PBEsol": -0.5}, "binding per atom, against lone adatoms": {"PBEsol": 1.76}, "binding of the last atom, against a lone adatom": {"PBEsol": 1.62}, "energy per atom over the bulk metal": {"PBEsol": 2.04}, "binding per atom, against free atoms": {"PBEsol": 6.74}, "binding against two clusters, of 4 and 2 atoms": {"PBEsol": 2.86}, "binding against two clusters, of 3 and 3 atoms": {"PBEsol": 3.44}}, "changes_of_form": ["In r²SCAN+rVV10 the heaped cluster didn't converge.", "In RPBE the heaped cluster pulled atoms of this thin slab's middle layer off the held one, so its energy there isn't used."], "reacted_over_the_lowest_intact_in_PBEsol_eV": -1.74, "structures_in_PBEsol": {"surface_cell_ang": [[12.41, 0.0], [0.0, 12.41]], "flat": {"shape": "three-dimensional", "raised_atoms": 0, "distances_between_neighbours_ang": [2.37, 2.39, 2.4, 2.42, 2.48, 2.49, 2.69, 2.72], "each_atom's_nearest_in_the_slab_ang": ["N 2.03", "N 1.98", "Ta 2.45", "N 1.99", "N 1.97", "Ta 2.53"], "heights_over_the_clean_slab's_highest_atom_but_H_ang": [1.7, 1.56, 2.55, 1.55, 1.55, 2.41], "largest_move_of_a_slab_atom_but_H_ang": 0.66, "bader_charge_e": -0.53, "atoms'_Hirshfeld_moments_muB": [0.0, 0.0, 0.0, 0.0, 0.0, 0.0], "moment_of_the_cell_muB": 0.0, "work_function_eV": 3.98, "binding_within_the_cluster_lifted_off_and_frozen_eV": 22.64, "binding_of_that_frozen_cluster_to_the_slab_eV": 17.33, "distance_to_its_periodic_image_ang": 8.1, "atoms_from_its_middle_ang": ["Re -0.85 0.86 -0.19", "Re -0.75 -1.85 -0.33", "Re -2.56 -0.59 0.66", "Re 1.84 0.74 -0.34", "Re 1.72 -1.75 -0.33", "Re 0.60 2.59 0.53"], "nearest_slab_atoms_ang": ["N 2.05 -2.07 -2.25", "N -1.12 -1.97 -2.27", "N 2.19 1.06 -2.27", "N -1.24 0.99 -2.18", "Ta -2.91 -0.52 -1.76", "Ta 0.51 2.70 -2.00", "Ta 0.45 -0.40 -2.29", "Ta 0.45 -3.75 -2.18", "Ta 3.79 -0.52 -2.16", "Ta -2.47 -3.67 -2.17", "Ta -2.56 2.68 -2.25", "Ta 3.67 2.68 -2.23", "Ta 3.68 -3.58 -2.21"]}, "heaped": {"shape": "three-dimensional", "raised_atoms": 1, "distances_between_neighbours_ang": [2.44, 2.46, 2.47, 2.48, 2.53, 2.55, 2.57, 2.58, 2.74], "each_atom's_nearest_in_the_slab_ang": ["N 2.05", "N 2.06", "N 2.05", "N 2.06", "N 2.05", "Ta 3.63"], "heights_over_the_clean_slab's_highest_atom_but_H_ang": [1.61, 1.59, 1.59, 1.58, 1.61, 3.25], "largest_move_of_a_slab_atom_but_H_ang": 0.43, "bader_charge_e": -0.61, "atoms'_Hirshfeld_moments_muB": [0.0, 0.0, 0.0, 0.0, 0.0, 0.0], "moment_of_the_cell_muB": 0.0, "work_function_eV": 4.01, "binding_within_the_cluster_lifted_off_and_frozen_eV": 22.82, "binding_of_that_frozen_cluster_to_the_slab_eV": 17.65, "distance_to_its_periodic_image_ang": 7.2, "atoms_from_its_middle_ang": ["Re 0.98 0.79 -0.26", "Re 1.02 -1.95 -0.28", "Re 1.33 3.22 -0.29", "Re -1.59 0.56 -0.29", "Re -1.55 -2.00 -0.26", "Re -0.20 -0.63 1.38"], "nearest_slab_atoms_ang": ["N 1.18 3.97 -2.19", "N -1.89 -2.29 -2.26", "N 1.31 0.77 -2.29", "N -1.87 0.82 -2.31", "N 1.24 -2.33 -2.29", "Ta 2.91 2.37 -2.06", "Ta -0.47 2.49 -2.05", "Ta -0.31 -0.75 -2.24", "Ta 2.89 -0.82 -2.10", "Ta -3.46 -0.70 -2.05", "Ta -0.35 -3.91 -2.08", "Ta -3.45 2.30 -2.14", "Ta 2.85 -3.79 -2.15", "Ta -3.36 -3.87 -2.13", "Ta 2.88 5.38 -2.22"]}, "reacted": {"shape": "three-dimensional", "distances_between_neighbours_ang": [2.45, 2.47, 2.48, 2.53, 2.54, 2.55, 2.56, 2.6, 2.6], "each_atom's_nearest_in_the_slab_ang": ["N 2.06", "N 2.05", "N 1.91", "N 2.06", "N 1.90", "Ta 3.69"], "heights_over_the_clean_slab's_highest_atom_but_H_ang": [1.59, 1.59, 1.62, 1.61, 1.48, 3.29], "slab_bonds_parted": {"N–Ta": 6}, "largest_move_of_a_slab_atom_but_H_ang": 1.85, "bader_charge_e": -0.33, "atoms'_Hirshfeld_moments_muB": [0.0, 0.0, 0.0, 0.0, 0.0, 0.0], "moment_of_the_cell_muB": 0.0, "work_function_eV": 4.0, "distance_to_its_periodic_image_ang": 7.3, "atoms_from_its_middle_ang": ["Re -0.68 1.03 -0.27", "Re -0.58 -1.58 -0.28", "Re 1.96 -1.52 -0.24", "Re 1.92 1.03 -0.25", "Re -3.22 1.24 -0.38", "Re 0.59 -0.20 1.43"], "nearest_slab_atoms_ang": ["N -5.09 1.31 -0.72", "N 3.73 -2.12 -0.66", "N -0.75 -1.88 -2.30", "N 2.38 1.22 -2.26", "N -0.69 1.26 -2.32", "Ta -2.38 -0.35 -2.13", "Ta -2.27 2.81 -2.13", "Ta 0.87 -0.38 -2.25", "Ta 0.84 2.87 -2.04", "Ta 3.92 -0.51 -1.98", "Ta 0.76 -3.45 -2.16", "Ta -5.31 -0.17 -2.11", "Ta -5.29 2.78 -2.08", "Ta -2.26 -3.44 -2.12", "Ta 3.85 2.78 -2.19", "Ta 3.85 -3.47 -2.08"]}}, "lone_adatom": {"binding_against_the_free_atom_eV": {"PBEsol": 4.99, "r²SCAN+rVV10": 4.25, "RPBE": 3.51}, "in_PBEsol": {"each_atom's_nearest_in_the_slab_ang": ["N 1.94"], "heights_over_the_clean_slab's_highest_atom_but_H_ang": [1.4], "largest_move_of_a_slab_atom_but_H_ang": 0.48, "bader_charge_e": -0.36, "atoms'_Hirshfeld_moments_muB": [0.0], "moment_of_the_cell_muB": 0.0, "work_function_eV": 3.44}}, "free_atom's_unpaired_electrons": {"PBEsol": 5.0, "r²SCAN+rVV10": 5.0, "RPBE": 5.0}, "bulk_metal_cohesive_energy_eV": {"PBEsol": 8.79, "r²SCAN+rVV10": 7.96, "RPBE": 7.05}, "clean_slab_in_PBEsol": {"work_function_eV": 3.39}, "other_runs": "Those of the lone adatom, the clean slab and the other references are in this pair's record of two atoms, and each smaller cluster's in its own.", "notes_on_the_results": {"doubts": ["With 1, 2, 3, 4, 5 and 6 Re a reacted structure lies lower in PBEsol, so the intact ones that the energies use are only metastable.", "The program questioned the state or energy of the flat cluster of 5 in r²SCAN+rVV10 (unconfirmed_state) and the heaped cluster of 5 in r²SCAN+rVV10 (unconfirmed_state).", "The clean slab is magnetic in r²SCAN+rVV10, which may be an artefact, and the energies there include whatever of that magnetism the metal quenches."]}, "run_times": ["relaxations with a learned potential, and not DFT, 5 runs (102 atoms): 1 to 34 s each on one shared H100.", "search for a cluster's structures on the learned potential PET-MAD-S v1.6.0 (102 atoms): 1,069 s on 8 vCPUs (AMD EPYC).", "search for a cluster's structures on the learned potential PET-OMat-S v1.0.0 (102 atoms): 882 s on 8 vCPUs (AMD EPYC).", "PBEsol points of a first look at a cluster, in the DFT code, 12 runs (102 atoms): 180 to 406 s each on 16 vCPUs (AMD EPYC, AMD EPYC 9755, Intel Xeon 6975P-C).", "PBEsol points of a first look at a cluster (first steps chosen on PET-OMat-S v1.0.0, corrected to them), in the DFT code, 9 runs (102 atoms): 211 to 482 s each on 16 vCPUs (AMD EPYC, AMD EPYC 9755, Intel Xeon 6975P-C, Intel Xeon Platinum 8488C).", "PBEsol points of a first look at a cluster (first steps chosen on PET-MAD-S v1.6.0, corrected to them), in the DFT code, 7 runs (102 atoms): 232 to 585 s each on 16 vCPUs (AMD EPYC, Intel Xeon, Intel Xeon 6975P-C).", "PBEsol points that relax a cluster (first steps chosen on PET-OMat-S v1.0.0, corrected to them), in the DFT code, 2 runs (102 atoms): 339 to 888 s each on 8 vCPUs (AMD EPYC, Intel Xeon).", "PBEsol points that relax a cluster (first steps chosen on PET-MAD-S v1.6.0, corrected to them), in the DFT code, 4 runs (102 atoms): 474 to 1,041 s each on 8 vCPUs (AMD EPYC, Intel Xeon).", "PBEsol points that relax a cluster, in the DFT code, 2 runs (102 atoms): 221 to 284 s each on 8 vCPUs (AMD EPYC).", "PBEsol points that relax a cluster (first steps chosen on PET-MAD-S v1.6.0, corrected to them), in the DFT code (102 atoms): 1,113 s on 16 vCPUs (Intel Xeon).", "PBEsol points that relax a cluster, with the search for lower states (first steps chosen on PET-OMat-S v1.0.0, corrected to them), in the DFT code (102 atoms): 540 s on 32 vCPUs (AMD EPYC).", "PBEsol points that relax a cluster, with the search for lower states, in the DFT code, 2 runs (102 atoms): 767 to 2,025 s each on 32 vCPUs (Intel Xeon).", "PBEsol points that relax a cluster, with the search for lower states (first steps chosen on PET-MAD-S v1.6.0, corrected to them), in the DFT code (102 atoms): 543 s on 32 vCPUs (AMD EPYC).", "r²SCAN+rVV10 points that relax a cluster, with the search for lower states (first steps chosen on PET-OMat-S v1.0.0, corrected to them), in the DFT code (102 atoms): 4,367 s on 32 vCPUs (Intel Xeon).", "RPBE points that relax a cluster, with the search for lower states (first steps chosen on PET-OMat-S v1.0.0, corrected to them), in the DFT code (102 atoms): 2,921 s on 32 vCPUs (Intel Xeon).", "PBEsol single points of a cluster lifted off its slab, with the search for lower states, in the DFT code, 2 runs (6 atoms): 97 to 125 s each on 8 vCPUs (AMD EPYC 9755).", "r²SCAN+rVV10 points that relax a cluster, with the search for lower states, in the DFT code, 3 runs (102 atoms): 6,039 to 6,351 s each on 32 vCPUs (Intel Xeon).", "RPBE points that relax a cluster, with the search for lower states, in the DFT code, 3 runs (102 atoms): 947 to 3,632 s each on 32 vCPUs (Intel Xeon)."]}